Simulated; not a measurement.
{"material": "R-3 BaSnF₆(11-20) on Fm-3m GeTe(111)", "family": "junctions of semiconductors and insulators", "design": {"substrate": "GeTe Fm-3m", "film": "BaSnF6", "fit": 1}, "method": "One abrupt interface between two stoichiometric slabs in vacuum, at 0 K, with the film strained to the substrate. Indices are on the axes of each space group's standard setting. Each crystal was relaxed beforehand in r²SCAN+rVV10 in VASP. The learned potential PET-MAD ranked its faces and endings, and with D3 chose the arrangement, and but for magnetic metals and some other magnets set the film's thinning and inner displacements and each slab's far face, which DFT holds as they are. r²SCAN+rVV10 in our DFT code (PAW, 480 eV, dipole correction) relaxed up to 6 Å on each side of the interface, and the same atoms of each slab alone, for up to three pairs of endings. The values are those of the pair with the highest work of separation less the cost of its two cuts, which is the potential's less what the bare slabs gain in DFT. Band edges are those of the unstrained bulk crystals in HSE06, plus any spin–orbit shift from r²SCAN in VASP, lined up by the atoms' potentials in each slab's middle, and followed to the interface along any field there.", "check_against_measurements": {"summary": "The valence offsets were compared with published measurements on 103 pairs, whatever face was measured, and the conduction offsets on 40, many of them derived from measured gaps. They were 0.91 and 0.93 eV off (root mean square). Half of the valence offsets were within 0.38 eV, but 19 missed by over 1 eV, and the worst by 3.9 eV. Sorted afterwards, those with a face that is said to be made neutral by a partly filled plane, or with a warning of a field, did no better than predicting no change, and those with a gap of over 6 eV were about 1.2 eV off. The work and the dipole are unchecked. About a fifth of the library was added after this comparison: most of its magnets, ordered alloys and semimetals, every crystal of over 24 atoms, and those with Pr, Nd or a noble gas.", "properties": {"valence offset": {"bar": "missed, with a mean error in a change of 0.92 eV, against a bar of 0.35 and 1.76 for predicting no change", "least_change_taken_as_resolved": "0.95 eV"}, "conduction offset": {"bar": "missed, with a mean error in a change of 0.70 eV, against a bar of 0.35 and 1.42 for predicting no change", "least_change_taken_as_resolved": "0.95 eV"}}}, "known_limit": "Our DFT code often warns that a k-mesh, which is shifted off Γ, lacks the crystal's symmetry. For 107 bulk crystals with that warning, the HSE06 gaps were within 0.1 eV of VASP's. Its effect on the slabs is untested.", "warnings": ["Spin–orbit coupling may close or invert GeTe's gap, which these edges don't allow for, so they may be out by a few tenths of an eV.", "Nothing tests how far the two crystals would react in time, or whether this interface could be grown. Other faces, endings or oxygen contents can give very different values."], "caution": "Some of these results are doubtful; see the notes after them.", "substrate": {"formula": "GeTe", "space_group": "Fm-3m", "lattice_lengths_A": [5.945, 5.945, 5.945], "face": "(111)", "cells_in_the_ending": 2, "outer_planes_before_relaxing": "Ge, Te₂ at 1.7 Å", "on_the_relaxed_bare_face": "each element's outermost atom lies at a depth of 0.0 Å for Ge and 1.3 Å for Te", "hse06_gap_eV": 0.28, "r2scan_rvv10_gap_without_spin_orbit_coupling_eV": 0.12, "spin_orbit_coupling_included": true, "bare_ionisation_energy_eV": 4.43, "bare_electron_affinity_eV": 4.15}, "film": {"formula": "BaSnF6", "space_group": "R-3", "lattice_lengths_A": [7.32, 7.32, 7.318], "face": "(11-20)", "cells_in_the_ending": 1, "outer_planes_before_relaxing": "F, F at 0.4 Å, F at 1.1 Å, BaSn at 1.5 Å", "on_the_relaxed_bare_face": "each element's outermost atom lies at a depth of 0.0 Å for F, 1.4 Å for Sn and 1.6 Å for Ba", "note": "The lattice lengths are the unstrained crystal's, and the bare levels the strained film's.", "hse06_gap_eV": 7.75, "r2scan_rvv10_gap_without_spin_orbit_coupling_eV": 6.27, "spin_orbit_coupling_included": true, "bare_ionisation_energy_eV": 11.17, "bare_electron_affinity_eV": 3.41}, "fit": "3 cells of BaSnF₆(11-20) on 6 of GeTe(111), with [0001] along [1-21], in 91.8 Å² and 204 atoms; the film is strained by −0.5% and −0.5% in the plane and +0.5% along its normal", "values": {"valence_offset_eV": -6.74, "conduction_offset_eV": 0.73, "work_of_separation_J_per_m2": 0.22, "shortest_distance_across_A": 2.76, "interface_dipole_eV": -0.0, "alignment": "straddling (type I), with the lower conduction edge in GeTe and the higher valence edge in GeTe"}, "standard_errors": {}, "definitions": {"valence_offset_eV": "The film's valence edge less the substrate's.", "conduction_offset_eV": "The film's conduction edge less the substrate's.", "work_of_separation_J_per_m2": "The energy to part the interface into two relaxed slabs, with the film still strained.", "shortest_distance_across_A": "The shortest distance between an atom of the substrate and one of the film.", "interface_dipole_eV": "How far joining raises the film's levels against the substrate's, from where a common vacuum level puts them."}, "search": ["the learned potential PET-MAD, with D3's dispersion, relaxed 32 placings, and has a work of separation of 0.37 J/m² for this one", "GeTe(111) is made neutral by a partly filled outer plane, and ends, before relaxing and in 2 cells of its face, in Ge, Te₂ at 1.7 Å", "BaSnF₆ ends, before relaxing and in one cell of its face, in F, F at 0.4 Å, F at 1.1 Å, BaSn at 1.5 Å"], "other_endings": [], "bonding": "shortest distance across 2.76 Å (F–Ge, the film's atom first); contacts within 1.17 times their covalent radii and 0.7 Å of both atoms' shortest: none", "structure": {"cell_A": [[0.0, 7.281, 0.0], [-12.611, 0.0, 0.0], [0.0, 0.0, 57.6]], "symbols": "Ge Te Te Ge Ge Te Te Ge Ge Te Te Ge Ge Te Te Ge Ge Te Te Ge Ge Te Te Ge Ge Te Te Ge Ge Te Te Ge Ge Te Te Ge Ge Te Te Ge Ge Te Te Ge Ge Te Te Ge Ge Te Te Ge Ge Te Te Ge Ge Te Te Ge Ge Te Te Ge Ge Te Te Ge Ge Te Te Ge Ge Te Te Ge Ge Te Te Ge Ge Te Te Ge F F F Ba Sn F F F F F F Ba Sn F F F F F F Ba Sn F F F F F F Ba Sn F F F F F F Ba Sn F F F F F F Ba Sn F F F F F F Ba Sn F F F F F F Ba Sn F F F F F F Ba Sn F F F F F F Ba Sn F F F F F F Ba Sn F F F F F F Ba Sn F F F F F F Ba Sn F F F F F F Ba Sn F F F F F F Ba Sn F F F", "substrate_atoms": 84, "positions_from_the_learned_potential_A": [[-6.29, 6.06, 7.21], [-8.39, 4.82, 8.58], [-6.3, 1.15, 8.6], [-8.4, 0.04, 10.13], [-6.3, 3.71, 10.65], [-6.3, 6.01, 12.2], [-8.4, 2.41, 12.11], [-6.31, 1.21, 13.88], [-4.2, 4.85, 13.88], [-8.41, 7.28, 15.6], [-6.31, 3.64, 15.6], [-8.41, 2.43, 17.31], [-6.31, 6.07, 17.31], [-6.31, 1.21, 19.03], [-4.2, 4.85, 19.03], [-6.31, 3.64, 20.74], [-8.41, 7.28, 20.74], [-8.41, 2.43, 22.46], [-6.31, 6.07, 22.46], [-8.41, 4.85, 24.18], [-6.31, 1.21, 24.18], [-6.32, 3.69, 25.83], [-8.42, 0.03, 25.92], [-6.27, 5.98, 27.42], [-8.4, 2.38, 27.92], [-8.32, 4.9, 29.48], [-6.32, 1.24, 29.41], [-6.27, 3.6, 30.8], [-2.09, 6.06, 7.21], [-4.19, 4.82, 8.58], [-2.1, 1.15, 8.6], [-4.2, 0.04, 10.13], [-2.1, 3.71, 10.65], [-2.1, 6.01, 12.2], [-4.2, 2.41, 12.11], [-2.1, 1.21, 13.88], [-0.0, 4.85, 13.88], [-4.2, 7.28, 15.6], [-2.1, 3.64, 15.6], [-4.2, 2.43, 17.31], [-2.1, 6.07, 17.31], [-2.1, 1.21, 19.03], [-0.0, 4.85, 19.03], [-2.1, 3.64, 20.74], [-4.2, 7.28, 20.74], [-4.2, 2.43, 22.46], [-2.1, 6.07, 22.46], [-4.2, 4.85, 24.18], [-2.1, 1.21, 24.18], [-2.11, 3.68, 25.83], [-4.24, 0.02, 25.88], [-2.03, 6.0, 27.45], [-4.23, 2.35, 27.87], [-4.26, 4.88, 29.37], [-2.14, 1.22, 29.38], [-2.13, 3.68, 30.72], [-10.49, 6.06, 7.21], [-12.6, 4.82, 8.58], [-10.5, 1.15, 8.6], [-12.6, 0.04, 10.13], [-10.5, 3.71, 10.65], [-10.51, 6.01, 12.2], [-12.61, 2.41, 12.11], [-10.51, 1.21, 13.88], [-8.41, 4.85, 13.88], [0.0, 7.28, 15.6], [-10.51, 3.64, 15.6], [0.0, 2.43, 17.31], [-10.51, 6.07, 17.31], [-10.51, 1.21, 19.03], [-8.41, 4.85, 19.03], [-10.51, 3.64, 20.74], [0.0, 7.28, 20.74], [0.0, 2.43, 22.46], [-10.51, 6.07, 22.46], [0.0, 4.85, 24.18], [-10.51, 1.21, 24.18], [-10.52, 3.7, 25.85], [-0.0, 7.27, 25.92], [-10.49, 5.99, 27.39], [-0.03, 2.4, 27.92], [-0.09, 4.91, 29.33], [-10.52, 1.32, 29.5], [-10.49, 3.67, 30.83], [-8.27, 0.1, 50.39], [-9.54, 2.82, 50.07], [-7.0, 2.69, 49.42], [-8.61, 5.13, 48.81], [-8.55, 1.49, 49.04], [-10.13, 0.36, 48.58], [-7.5, 0.3, 47.84], [-8.92, 2.69, 47.47], [-6.1, 2.72, 46.72], [-11.8, 0.29, 46.28], [-9.2, 0.28, 45.65], [-10.67, 2.71, 45.27], [-6.48, 3.92, 45.2], [-7.95, 2.68, 44.79], [-5.39, 2.69, 44.12], [-11.04, 0.29, 43.7], [-8.21, 0.27, 43.05], [-9.67, 2.73, 42.62], [-7.11, 2.75, 41.96], [-8.58, 5.14, 41.53], [-8.58, 1.5, 41.53], [-10.05, 0.25, 41.11], [-7.49, 0.26, 40.44], [-8.94, 2.72, 40.02], [-6.11, 2.7, 39.37], [-11.77, 0.3, 38.94], [-9.21, 0.32, 38.28], [-10.68, 2.71, 37.92], [-6.48, 3.92, 37.88], [-7.96, 2.73, 37.37], [-5.37, 2.71, 36.77], [-11.03, 0.27, 36.33], [-8.23, 0.29, 35.54], [-9.65, 2.71, 35.1], [-7.05, 2.65, 34.34], [-8.53, 5.14, 34.33], [-8.61, 1.46, 33.98], [-10.19, 0.32, 33.59], [-7.65, 0.13, 32.9], [-8.9, 2.77, 32.5], [-12.48, 2.53, 50.39], [-1.13, 5.25, 50.07], [-11.21, 5.11, 49.42], [-0.2, 0.28, 48.81], [-0.14, 3.92, 49.04], [-1.73, 2.79, 48.58], [-11.71, 2.73, 47.84], [-0.51, 5.11, 47.47], [-10.31, 5.15, 46.72], [-3.39, 2.72, 46.28], [-0.79, 2.71, 45.65], [-2.26, 5.13, 45.27], [-10.68, 6.35, 45.2], [-12.15, 5.1, 44.79], [-9.59, 5.11, 44.12], [-2.64, 2.72, 43.7], [-12.42, 2.7, 43.05], [-1.27, 5.15, 42.62], [-11.31, 5.18, 41.96], [-0.17, 0.28, 41.53], [-0.17, 3.92, 41.53], [-1.64, 2.68, 41.11], [-11.69, 2.69, 40.44], [-0.53, 5.15, 40.02], [-10.31, 5.13, 39.37], [-3.37, 2.73, 38.94], [-0.8, 2.75, 38.28], [-2.28, 5.14, 37.91], [-10.68, 6.35, 37.88], [-12.16, 5.14, 37.39], [-9.57, 5.13, 36.78], [-2.63, 2.71, 36.35], [-12.4, 2.7, 35.58], [-1.24, 5.13, 35.26], [-11.22, 5.06, 34.42], [-0.16, 0.26, 34.34], [-0.21, 3.92, 34.09], [-1.77, 2.75, 33.68], [-11.9, 2.61, 32.92], [-0.55, 5.27, 32.68], [-4.07, 4.96, 50.39], [-5.33, 0.4, 50.07], [-2.8, 0.26, 49.42], [-4.4, 2.7, 48.81], [-4.35, 6.34, 49.04], [-5.93, 5.21, 48.58], [-3.3, 5.15, 47.84], [-4.71, 0.26, 47.47], [-1.9, 0.29, 46.72], [-7.6, 5.14, 46.28], [-4.99, 5.14, 45.65], [-6.46, 0.28, 45.27], [-2.27, 1.49, 45.2], [-3.75, 0.25, 44.79], [-1.18, 0.26, 44.12], [-6.84, 5.15, 43.7], [-4.01, 5.13, 43.05], [-5.47, 0.3, 42.62], [-2.9, 0.32, 41.96], [-4.37, 2.71, 41.53], [-4.37, 6.35, 41.53], [-5.85, 5.1, 41.11], [-3.28, 5.11, 40.44], [-4.74, 0.29, 40.02], [-1.91, 0.27, 39.37], [-7.57, 5.15, 38.94], [-5.01, 5.18, 38.28], [-6.47, 0.29, 37.9], [-2.27, 1.5, 37.88], [-3.75, 0.29, 37.39], [-1.16, 0.28, 36.78], [-6.83, 5.13, 36.34], [-4.02, 5.17, 35.54], [-5.46, 0.3, 35.2], [-2.82, 0.23, 34.42], [-4.37, 2.72, 34.33], [-4.41, 6.38, 34.01], [-5.97, 5.2, 33.63], [-3.45, 5.06, 32.92], [-4.71, 0.47, 32.63]], "relaxed_positions_A": [[-6.29, 6.06, 7.21], [-8.39, 4.82, 8.58], [-6.3, 1.15, 8.6], [-8.4, 0.04, 10.13], [-6.3, 3.71, 10.65], [-6.3, 6.01, 12.2], [-8.4, 2.41, 12.11], [-6.31, 1.21, 13.88], [-4.2, 4.85, 13.88], [-8.41, 7.28, 15.6], [-6.31, 3.64, 15.6], [-8.41, 2.43, 17.31], [-6.31, 6.07, 17.31], [-6.31, 1.21, 19.03], [-4.2, 4.85, 19.03], [-6.31, 3.64, 20.74], [-8.41, 7.28, 20.74], [-8.41, 2.43, 22.46], [-6.31, 6.07, 22.46], [-8.41, 4.85, 24.18], [-6.31, 1.21, 24.18], [-6.31, 3.67, 25.86], [-8.41, 0.06, 25.93], [-6.3, 6.02, 27.37], [-8.39, 2.38, 27.89], [-8.33, 4.94, 29.43], [-6.3, 1.24, 29.4], [-6.26, 3.6, 30.7], [-2.09, 6.06, 7.21], [-4.19, 4.82, 8.58], [-2.1, 1.15, 8.6], [-4.2, 0.04, 10.13], [-2.1, 3.71, 10.65], [-2.1, 6.01, 12.2], [-4.2, 2.41, 12.11], [-2.1, 1.21, 13.88], [0.0, 4.85, 13.88], [-4.2, 7.28, 15.6], [-2.1, 3.64, 15.6], [-4.2, 2.43, 17.31], [-2.1, 6.07, 17.31], [-2.1, 1.21, 19.03], [0.0, 4.85, 19.03], [-2.1, 3.64, 20.74], [-4.2, 7.28, 20.74], [-4.2, 2.43, 22.46], [-2.1, 6.07, 22.46], [-4.2, 4.85, 24.18], [-2.1, 1.21, 24.18], [-2.11, 3.67, 25.85], [-4.22, 0.04, 25.9], [-2.09, 6.04, 27.36], [-4.22, 2.37, 27.84], [-4.22, 4.92, 29.34], [-2.11, 1.22, 29.37], [-2.11, 3.65, 30.61], [-10.49, 6.06, 7.21], [-12.6, 4.82, 8.58], [-10.5, 1.15, 8.6], [-12.6, 0.04, 10.13], [-10.5, 3.71, 10.65], [-10.51, 6.01, 12.2], [-12.61, 2.41, 12.11], [-10.51, 1.21, 13.88], [-8.41, 4.85, 13.88], [0.0, 7.28, 15.6], [-10.51, 3.64, 15.6], [0.0, 2.43, 17.31], [-10.51, 6.07, 17.31], [-10.51, 1.21, 19.03], [-8.41, 4.85, 19.03], [-10.51, 3.64, 20.74], [0.0, 7.28, 20.74], [0.0, 2.43, 22.46], [-10.51, 6.07, 22.46], [0.0, 4.85, 24.18], [-10.51, 1.21, 24.18], [-10.5, 3.69, 25.88], [0.01, 7.32, 25.91], [-10.53, 6.03, 27.36], [-0.0, 2.39, 27.86], [-0.05, 4.95, 29.28], [-10.52, 1.32, 29.47], [-10.54, 3.74, 30.67], [-8.27, 0.1, 50.34], [-9.54, 2.82, 50.01], [-7.0, 2.68, 49.36], [-8.6, 5.13, 48.76], [-8.55, 1.49, 48.98], [-10.13, 0.36, 48.52], [-7.5, 0.29, 47.78], [-8.91, 2.68, 47.41], [-6.1, 2.72, 46.66], [-11.8, 0.28, 46.22], [-9.2, 0.28, 45.6], [-10.67, 2.7, 45.21], [-6.48, 3.92, 45.14], [-7.95, 2.67, 44.73], [-5.39, 2.68, 44.06], [-11.04, 0.29, 43.64], [-8.21, 0.27, 42.99], [-9.67, 2.72, 42.56], [-7.11, 2.74, 41.9], [-8.58, 5.13, 41.48], [-8.58, 1.49, 41.47], [-10.05, 0.25, 41.05], [-7.49, 0.26, 40.38], [-8.94, 2.71, 39.96], [-6.11, 2.7, 39.31], [-11.77, 0.3, 38.89], [-9.21, 0.32, 38.22], [-10.68, 2.71, 37.76], [-6.48, 3.92, 37.81], [-7.96, 2.7, 37.36], [-5.36, 2.71, 36.73], [-11.06, 0.26, 36.29], [-8.23, 0.25, 35.59], [-9.65, 2.66, 35.16], [-7.04, 2.62, 34.47], [-8.54, 5.09, 34.18], [-8.58, 1.43, 34.03], [-10.13, 0.26, 33.63], [-7.57, 0.11, 33.0], [-8.84, 2.76, 32.61], [-12.48, 2.53, 50.34], [-1.13, 5.25, 50.01], [-11.21, 5.11, 49.36], [-0.2, 0.27, 48.76], [-0.14, 3.91, 48.98], [-1.72, 2.78, 48.52], [-11.71, 2.72, 47.78], [-0.51, 5.11, 47.41], [-10.31, 5.14, 46.66], [-3.39, 2.71, 46.22], [-0.79, 2.71, 45.6], [-2.26, 5.13, 45.21], [-10.68, 6.34, 45.14], [-12.15, 5.1, 44.73], [-9.59, 5.11, 44.06], [-2.64, 2.71, 43.64], [-12.42, 2.7, 42.99], [-1.26, 5.15, 42.56], [-11.31, 5.17, 41.9], [-0.17, 0.28, 41.48], [-0.17, 3.92, 41.47], [-1.64, 2.67, 41.05], [-11.69, 2.68, 40.38], [-0.53, 5.14, 39.96], [-10.31, 5.12, 39.31], [-3.37, 2.72, 38.89], [-0.8, 2.74, 38.22], [-2.29, 5.14, 37.77], [-10.68, 6.35, 37.81], [-12.16, 5.13, 37.37], [-9.57, 5.12, 36.73], [-2.66, 2.71, 36.3], [-12.42, 2.71, 35.6], [-1.24, 5.12, 35.23], [-11.22, 5.04, 34.47], [-0.15, 0.27, 34.2], [-0.19, 3.91, 34.07], [-1.74, 2.72, 33.7], [-11.84, 2.58, 33.0], [-0.48, 5.28, 32.7], [-4.07, 4.95, 50.34], [-5.33, 0.39, 50.01], [-2.8, 0.26, 49.36], [-4.4, 2.7, 48.76], [-4.35, 6.34, 48.98], [-5.93, 5.21, 48.52], [-3.3, 5.15, 47.78], [-4.71, 0.26, 47.41], [-1.9, 0.29, 46.66], [-7.59, 5.14, 46.22], [-4.99, 5.13, 45.6], [-6.46, 0.28, 45.21], [-2.27, 1.49, 45.14], [-3.75, 0.25, 44.73], [-1.18, 0.26, 44.06], [-6.84, 5.14, 43.64], [-4.01, 5.12, 42.99], [-5.47, 0.3, 42.56], [-2.9, 0.32, 41.9], [-4.37, 2.71, 41.48], [-4.37, 6.35, 41.47], [-5.85, 5.1, 41.05], [-3.28, 5.11, 40.38], [-4.74, 0.29, 39.96], [-1.91, 0.27, 39.31], [-7.57, 5.15, 38.89], [-5.01, 5.17, 38.22], [-6.48, 0.28, 37.76], [-2.27, 1.5, 37.81], [-3.75, 0.28, 37.37], [-1.15, 0.28, 36.73], [-6.86, 5.12, 36.29], [-4.02, 5.18, 35.58], [-5.45, 0.3, 35.21], [-2.82, 0.24, 34.47], [-4.37, 2.74, 34.19], [-4.39, 6.38, 34.03], [-5.93, 5.17, 33.67], [-3.38, 5.07, 33.0], [-4.68, 0.46, 32.66]], "largest_force_eV_per_A": 0.014}, "notes_on_the_results": {"warnings": ["GeTe's bare levels, and so the dipole, are those of its partly filled plane, and may be far from a real surface's. So may the line-up, where the crystals hardly bond."]}, "run_times": ["structure search with the learned potential PET-MAD and D3 (204 atoms): 531 s on 16 vCPUs (Intel Xeon).", "r²SCAN+rVV10 potentials and edges of a bulk crystal in our DFT code, 2 runs (2 to 8 atoms): 3 to 6 s each on 16 vCPUs (AMD EPYC).", "HSE06 band edges of a bulk crystal in our DFT code, 2 runs (2 to 8 atoms): 5 to 8 s each on 16 vCPUs (AMD EPYC).", "r²SCAN+rVV10 relaxation of a slab in our DFT code, 3 runs (84 to 204 atoms): 104 to 2,006 s each on 16 vCPUs (AMD EPYC, Intel Xeon).", "r²SCAN+rVV10 single point of a slab in our DFT code, 3 runs (84 to 204 atoms): 166 to 750 s each on 16 vCPUs (Intel Xeon)."]}